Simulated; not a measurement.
{"formula": "Pd6AgSb", "space_group": "P4/mmm", "property": "Bader charges", "method": {"name": "r²SCAN, with Bader's analysis of the density", "program": "our DFT code", "known_error": "In our tests on over 100 crystals, our DFT code's and VASP's mean charges of an element differed by 0.01 e in the median, and by about 0.3 e at most, in perchlorates, where our DFT code's match a calculation with all the electrons."}, "notes": ["A Bader charge is not an oxidation state: in a salt it's usually smaller, and in an alloy it also counts how the atoms share the space.", "Our own script averages the atoms' charges, and gives any maximum of the density on a bond between two like atoms of a non-metal or metalloid to those atoms.", "Electrons between the atoms, as in an electride, count as an atom's unless the density has a maximum there.", "The values leave out spin–orbit coupling."], "structure": {"cell": {"a": 5.606, "c": 4.025}, "sites": [["Pd", "2e", 0, 0.5, 0.5], ["Pd", "4j", 0.2519, 0.2519, 0], ["Ag", "1b", 0, 0, 0.5], ["Sb", "1d", 0.5, 0.5, 0.5]], "relaxed_in": "r²SCAN", "starting_structure": "a guess, made by putting other elements into another crystal's structure, and relaxing or resizing it with learned potentials"}, "values": {"mean_charges_e": {"Pd": -0.14, "Ag": 0.15, "Sb": 0.72}, "mean_basin_volumes_Å3": {"Pd": 15.8, "Ag": 15.3, "Sb": 16.6}}, "ground_state": {"method": "r²SCAN", "program": "our DFT code", "energy_above_hull_meV_per_atom": 23, "magnetic_order": "none"}, "run_times": {"this_property": ["Our DFT code, r²SCAN single point with Bader charges (8 atoms, 686 k-points): 22 s on 4 vCPUs (AMD EPYC)."]}}